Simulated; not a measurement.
{"property": "segregation of a dopant, solute or vacancy to a planar fault", "host": "InAs", "host_structure": "zinc-blende", "fault": "intrinsic stacking fault on (1 1 1)", "guest": "a vacancy of As, at a charge of +1", "series": ["Guests on sites of As at the intrinsic stacking fault on (1 1 1) in zinc-blende InAs"], "definition": "A segregation energy is that of the cell with the guest at a site, less that with it at the reference, 13.7 Å from the fault's middle. A negative one means that the fault binds the guest. The cell has a uniform background of opposite charge, and no free carriers. The record is for this charge alone, which needn't be the stable one. The fault is polar: in r²SCAN an electron's potential energy steps by +0.029 eV across it, as the height rises towards the cation face. So a positive guest lies 0.029 eV higher anywhere below the fault, until free carriers screen the step. Its energies are shifted to count from the crystal on the other side, with the repeated cell's own field taken out. Every method takes r²SCAN's step, so they agree more than they otherwise would. ", "method": "r²SCAN in VASP 6.6.1, with plane waves and PAW, in a fixed periodic cell of 192 sites, in which the faults lie 28 Å apart and the guest 15.0 Å from its images. The learned potential PET-MAD, which knows no charge, relaxed 15 starts, with the guest or its neighbours pushed off each site. r²SCAN relaxed every atom, from each ideal site, shaken and without symmetry. It took the PAW files As and In, and our own optimiser moved the atoms. Any Bader charges are critic2's, on VASP's grid, and any moments are within the PAW spheres. The plane waves had a cutoff of 350 eV, with Gaussian smearing of 0.01 eV, and energies are taken to zero width. The k-mesh was 2×2×1, shifted off Γ. Each final structure was run with and without spin, unless it had closed shells and a gap of over 0.4 eV, and the lower state kept. HSE06 and PBEsol repeated the main sites as single points on r²SCAN's structures, at 350 and 350 eV. The structures were scaled by 0.999 for PBEsol, which brings the pure host to that functional's own volume. HSE06 began from r²SCAN's spin, at the one k-point (¼, ¼, ¼) and with a coarser grid for the orbitals, and its energies add r²SCAN's change from those to its own mesh and grid. There is no spin–orbit coupling, and no vibration or temperature. Neighbours are listed out to 3.24 Å, or to 1.22 times the nearest one's distance if that is more. The clean fault's and the perfect crystal's values are from smaller cells, with their own meshes and cutoffs. VASP's warning BRMIX is harmless where it comes from starting a charged cell with neutral atoms' densities.", "known_errors": "No segregation energy has been checked against a measurement. Wider or longer cells moved ten guests' energies by 0.003 eV (3%) on average, and at most by 0.019. A search with about three times the starts, and harder shakes, changed one of 32 cases drawn at random by over 0.01 eV: an interstitial H, by 0.08. None of those guests had a lone pair. Any checks and tests that are quoted were made in another program, our DFT code, on like cells. On 33 cases in semiconductors, the two programs' segregation energies differed on average by 0.005 eV (2%) in r²SCAN and 0.004 (2%) in HSE06, and at most by 0.04 of 1.5 eV.", "segregation_energy_on_the_site_nearest_the_fault's_middle_eV": {"r2SCAN": -0.02, "HSE06": -0.022, "PBEsol": -0.029}, "agreement": "The methods agree on the sign. They span 0.009, or 38% of their mean size.", "lowest_site_near_the_fault": {"height_ang": 3.11, "segregation_energy_eV": {"r2SCAN": -0.023, "HSE06": -0.026, "PBEsol": -0.034}}, "sites": [{"height_ang": -0.44, "segregation_energy_eV": {"r2SCAN": -0.02, "HSE06": -0.022, "PBEsol": -0.029}, "r2SCAN": {"without_the_guest": {"stacking": "hexagonal", "neighbours_ang": "3 In at 2.656, 1 In at 2.663"}, "neighbours_ang": "2 In at 2.184, 2 In at 3.092", "gap_on_a_mesh_that_misses_the_band_edges_eV": 1.03}}, {"height_ang": 3.11, "segregation_energy_eV": {"r2SCAN": -0.023, "HSE06": -0.026, "PBEsol": -0.034}, "r2SCAN": {"without_the_guest": {"stacking": "hexagonal", "neighbours_ang": "3 In at 2.654, 1 In at 2.662"}, "neighbours_ang": "1 In at 2.143, 1 In at 2.172, 2 In at 3.102", "gap_on_a_mesh_that_misses_the_band_edges_eV": 0.99}}, {"height_ang": -3.99, "segregation_energy_eV": {"r2SCAN": 0.021}, "r2SCAN": {"without_the_guest": {"stacking": "cubic", "neighbours_ang": "4 In at 2.656"}, "neighbours_ang": "1 In at 2.182, 1 In at 2.188, 1 In at 3.085, 1 In at 3.097", "gap_on_a_mesh_that_misses_the_band_edges_eV": 1.0}}, {"height_ang": -11.07, "segregation_energy_eV": {"r2SCAN": 0.029}, "r2SCAN": {"without_the_guest": {"stacking": "cubic", "neighbours_ang": "4 In at 2.654"}, "neighbours_ang": "1 In at 2.128, 1 In at 2.186, 1 In at 3.109, 1 In at 3.115", "gap_on_a_mesh_that_misses_the_band_edges_eV": 0.96}}, {"height_ang": 13.72, "role": "the reference", "stands_at_eV": 0.0, "r2SCAN": {"without_the_guest": {"stacking": "cubic", "neighbours_ang": "4 In at 2.654"}, "neighbours_ang": "1 In at 2.130, 1 In at 2.196, 2 In at 3.112", "gap_on_a_mesh_that_misses_the_band_edges_eV": 0.95}}], "clean_fault_r2SCAN": {"energy_mJ_per_m2": 27.8, "expansion_along_the_normal_ang": 0.015, "volume_for_each_site_ang3": 28.82}, "perfect_crystal_r2SCAN": {"space_group": "F-43m (216)", "unstrained_cell_to_which_the_indices_refer": {"a_ang": 6.131, "b_ang": 6.131, "c_ang": 6.131, "alpha": 90.0, "beta": 90.0, "gamma": 90.0}, "bulk_modulus_at_fixed_shape_and_sites_GPa": 59, "unstrained_gap_on_its_own_denser_mesh_eV": 0.04}, "structures_r2SCAN": {"about": "The atoms are those nearest the guest, in Å from it, with z along the fault's normal.", "cell_ang": [[13.006, -7.509, 0.0], [0.0, 15.018, 0.0], [0.0, 0.0, 28.333]], "at_a_height_of_-0.44_ang": ["In -1.635 1.187 0.830", "In 1.638 1.186 0.829", "In -0.001 -2.902 1.061", "In 0.000 0.050 -3.094", "As -4.083 0.075 0.053", "As 4.084 0.076 0.054", "As -2.133 1.243 3.488", "As 2.134 1.244 3.489", "As -2.130 3.721 0.014", "As 2.131 3.722 0.015", "As 0.000 -2.527 -3.535", "As 2.223 -3.751 -0.013", "As -2.223 -3.752 -0.013", "As 2.229 1.308 -3.557", "As 0.000 -2.477 3.632", "As -2.228 1.306 -3.557", "In 0.000 0.077 4.511"], "at_the_reference": ["In 1.800 -1.038 0.471", "In 0.222 -0.128 -2.181", "In 0.007 2.936 1.026", "In -2.543 -1.475 1.027", "As 2.070 -1.196 3.251", "As -1.955 1.130 -3.364", "As 2.141 -3.677 -0.024", "As 4.256 -0.014 -0.023", "As 2.167 1.202 -3.491", "As 0.044 -2.477 -3.492", "As -0.019 2.500 3.590", "As -2.176 -1.234 3.592", "As -4.382 0.037 -0.027", "As -2.221 3.777 -0.026", "As -2.160 -3.817 -0.038", "As 2.227 3.780 -0.037"]}, "run_times": ["r²SCAN relaxation of the perfect crystal, in VASP (2 atoms): 139 s on 16 vCPUs (AMD EPYC).", "r²SCAN relaxation of a fault, with single points of it and of the perfect crystal, in VASP, 2 runs (16 to 28 atoms): 176 to 426 s each on 32 vCPUs (AMD EPYC).", "a search of a guest's sites and forms on the learned potential PET-MAD (192 atoms): 65 s on 16 vCPUs (AMD EPYC).", "r²SCAN runs of the wide cell without a guest, in VASP, 2 runs (192 atoms): 688 to 2,440 s each on 32 vCPUs (AMD EPYC).", "r²SCAN relaxation and single point of a guest at one site, in VASP, 5 runs (191 atoms): 3,333 to 5,717 s each on 32 vCPUs (AMD EPYC, Intel Xeon).", "HSE06 single points on r²SCAN's structures, in VASP, 3 runs (191 atoms): 3,224 to 3,880 s each on 32 vCPUs (AMD EPYC).", "PBEsol search for the perfect crystal's volume, in VASP (2 atoms): 15 s on 16 vCPUs (AMD EPYC).", "PBEsol single points on r²SCAN's structures, in VASP, 3 runs (191 atoms): 351 to 449 s each on 32 vCPUs (AMD EPYC, Intel Xeon)."]}